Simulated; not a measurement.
{"series": "Local modes of C_S–C_S(-1) across hosts", "what_changes": "the host", "about": "These values are gathered from the members' own records, and the series may have further members that aren't given here. A pair of members is compared in the methods that have both. The methods disagree on it if two put it in opposite orders, each by more than any stated margin, and it's otherwise too close to tell if one is within that margin. Signs are counted likewise. A percentage is null where the mean size is within the margin. Agreement between methods doesn't show that they're right.", "quantities": [{"quantity": "the harmonic wavenumber of the highest local vibrational mode of the defect's light atoms and their neighbours, in cm⁻¹", "methods_and_checks": ["Plane-wave PAW DFT in VASP, by finite displacements, in cells of 64 to 224 sites. Each method relaxes the defect itself, on one fixed lattice. A mode counts as local only outside the host's phonon bands, so a defect with none may still vibrate faster than one whose mode lies in a gap between them. Another method's value is for the mode that is highest in r²SCAN, though it may not be that method's own highest. It's r²SCAN's value times their ratio, which may be from a smaller cell or fewer k-points. A small v is a vacancy. For modes of heavier atoms, r²SCAN passed a check against 45 measured lines in semiconductors, with none in an oxide. It found no mode for one. Its harmonic values of the rest were 2.0% off on average and 9% at worst, and its changes between defects in one host were 8% off, with the right sign in 269 of the 270 that were over 3%. HSE06 was about 2% off, and PBEsol and RPBE 3 to 4% too low."], "members": [{"member": "bulk 2H-MoS₂", "note": "In r²SCAN it lies 49% above the host's phonon bands. The light atom with the largest share is C (47%), which is nearest to C at 1.68 Å and Mo at 2.03 Å.", "r²SCAN": 710.0, "HSE06": 739.0, "PBEsol": 721.0, "RPBE": 687.0}, {"member": "bulk 2H-WS₂", "note": "In r²SCAN it lies 61% above the host's phonon bands. The light atom with the largest share is C (48%), which is nearest to C at 1.75 Å and W at 2.03 Å.", "r²SCAN": 724.0, "HSE06": 728.0, "PBEsol": 708.0, "RPBE": 705.0}], "agreement": {"margin": 10.0, "all methods": {"on_each_member's_sign": {"agree": 2, "disagree": 0}, "on_each_pair's_order": {"agree": 0, "disagree": 1}}, "HSE06 against r²SCAN": {"on_each_member's_sign": {"agree": 2, "disagree": 0}, "on_each_pair's_order": {"agree": 0, "disagree": 1}, "mean_difference": 16.5, "mean_absolute_difference_as_percent_of_the_mean_size": 2.3, "mean_absolute_difference_in_changes_between_members_as_percent_of_their_mean_size": 178.6}, "PBEsol against r²SCAN": {"on_each_member's_sign": {"agree": 2, "disagree": 0}, "on_each_pair's_order": {"agree": 0, "disagree": 1}, "mean_difference": -2.5, "mean_absolute_difference_as_percent_of_the_mean_size": 1.9, "mean_absolute_difference_in_changes_between_members_as_percent_of_their_mean_size": 192.9}, "RPBE against r²SCAN": {"on_each_member's_sign": {"agree": 2, "disagree": 0}, "on_each_pair's_order": {"agree": 1, "disagree": 0}, "mean_difference": -21.0, "mean_absolute_difference_as_percent_of_the_mean_size": 2.9, "mean_absolute_difference_in_changes_between_members_as_percent_of_their_mean_size": 28.6}}}]}